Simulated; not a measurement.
{"material": "P-3m1 La₂O₃(0001) on I-42d CaGeN₂(110)", "family": "junctions of semiconductors and insulators", "design": {"substrate": "CaGeN2", "film": "La2O3", "fit": 1}, "method": "One abrupt interface between two stoichiometric slabs in vacuum, at 0 K, with the film strained to the substrate. Indices are on the axes of each space group's standard setting. Each crystal was relaxed beforehand in r²SCAN+rVV10 in VASP. The learned potential PET-MAD ranked its faces and endings, and with D3 chose the arrangement, and but for magnetic metals and some other magnets set the film's thinning and inner displacements and each slab's far face, which DFT holds as they are. r²SCAN+rVV10 in our DFT code (PAW, 480 eV, dipole correction) relaxed up to 6 Å on each side of the interface, and the same atoms of each slab alone, for up to three pairs of endings. The values are those of the pair with the highest work of separation less the cost of its two cuts, which is the potential's less what the bare slabs gain in DFT. Band edges are those of the unstrained bulk crystals in HSE06, plus any spin–orbit shift from r²SCAN in VASP, lined up by the atoms' potentials in each slab's middle, and followed to the interface along any field there.", "check_against_measurements": {"summary": "The valence offsets were compared with published measurements on 103 pairs, whatever face was measured, and the conduction offsets on 40, many of them derived from measured gaps. They were 0.91 and 0.93 eV off (root mean square). Half of the valence offsets were within 0.38 eV, but 19 missed by over 1 eV, and the worst by 3.9 eV. Sorted afterwards, those with a face that is said to be made neutral by a partly filled plane, or with a warning of a field, did no better than predicting no change, and those with a gap of over 6 eV were about 1.2 eV off. The work and the dipole are unchecked. About a fifth of the library was added after this comparison: most of its magnets, ordered alloys and semimetals, every crystal of over 24 atoms, and those with Pr, Nd or a noble gas.", "properties": {"valence offset": {"bar": "missed, with a mean error in a change of 0.92 eV, against a bar of 0.35 and 1.76 for predicting no change", "least_change_taken_as_resolved": "0.95 eV"}, "conduction offset": {"bar": "missed, with a mean error in a change of 0.70 eV, against a bar of 0.35 and 1.42 for predicting no change", "least_change_taken_as_resolved": "0.95 eV"}}}, "warnings": ["Nothing tests how far the two crystals would react in time, or whether this interface could be grown. Other faces, endings or oxygen contents can give very different values."], "caution": "Some of these results are doubtful; see the notes after them.", "substrate": {"formula": "CaGeN2", "space_group": "I-42d", "lattice_lengths_A": [5.435, 5.435, 7.067], "face": "(110)", "cells_in_the_ending": 1, "outer_planes_before_relaxing": "N, CaGe at 0.3 Å, N at 0.6 Å, N at 1.9 Å", "on_the_relaxed_bare_face": "each element's outermost atom lies at a depth of 0.0 Å for N, 0.1 Å for Ca and 0.6 Å for Ge", "hse06_gap_eV": 4.01, "r2scan_rvv10_gap_without_spin_orbit_coupling_eV": 3.28, "spin_orbit_coupling_included": true, "bare_ionisation_energy_eV": 5.05, "bare_electron_affinity_eV": 1.04}, "film": {"formula": "La2O3", "space_group": "P-3m1", "lattice_lengths_A": [3.924, 3.924, 6.077], "face": "(0001)", "cells_in_the_ending": 1, "outer_planes_before_relaxing": "O, La at 0.7 Å, O at 2.1 Å", "on_the_relaxed_bare_face": "each element's outermost atom lies at a depth of 0.0 Å for O and 0.7 Å for La", "note": "The lattice lengths are the unstrained crystal's, and the bare levels the strained film's.", "hse06_gap_eV": 5.27, "r2scan_rvv10_gap_without_spin_orbit_coupling_eV": 4.18, "spin_orbit_coupling_included": true, "bare_ionisation_energy_eV": 6.24, "bare_electron_affinity_eV": 0.97}, "fit": "4 cells of La₂O₃(0001) on 2 of CaGeN₂(110), with [1-100] along [001], in 54.3 Å² and 140 atoms; the film is strained by +4.0% and −2.1% in the plane and −1.1% along its normal", "values": {"valence_offset_eV": -1.25, "conduction_offset_eV": 0.02, "work_of_separation_J_per_m2": 1.57, "shortest_distance_across_A": 1.86, "interface_dipole_eV": -0.05, "alignment": "between types I and II, as the two conduction edges are nearly level"}, "standard_errors": {}, "definitions": {"valence_offset_eV": "The film's valence edge less the substrate's.", "conduction_offset_eV": "The film's conduction edge less the substrate's.", "work_of_separation_J_per_m2": "The energy to part the interface into two relaxed slabs, with the film still strained.", "shortest_distance_across_A": "The shortest distance between an atom of the substrate and one of the film.", "interface_dipole_eV": "How far joining raises the film's levels against the substrate's, from where a common vacuum level puts them."}, "search": ["the learned potential PET-MAD, with D3's dispersion, relaxed 32 placings, and has a work of separation of 1.75 J/m² for this one", "CaGeN₂ ends, before relaxing and in one cell of its face, in N, CaGe at 0.3 Å, N at 0.6 Å, N at 1.9 Å", "La₂O₃ ends, before relaxing and in one cell of its face, in O, La at 0.7 Å, O at 2.1 Å"], "other_endings": [], "bonding": "shortest distance across 1.86 Å (O–Ge, the film's atom first); contacts within 1.17 times their covalent radii and 0.7 Å of both atoms' shortest: O–Ge 3.7 per nm² at 1.86–1.87 Å, O–Ca 3.7 per nm² at 2.23–2.32 Å, La–N 9.2 per nm² at 2.33–3.05 Å", "structure": {"cell_A": [[4.783, 5.202, 0.0], [-5.659, 5.202, 0.0], [0.0, 0.0, 50.4]], "symbols": "N Ca Ge N N Ca Ge N N Ca Ge N N Ca Ge N N Ca Ge N N Ca Ge N N Ca Ge N N Ca Ge N N Ca Ge N N Ca Ge N N Ca Ge N N Ca Ge N N Ca Ge N N Ca Ge N N Ca Ge N N Ca Ge N N Ca Ge N N Ca Ge N N Ca Ge N N Ca Ge N O La O La O O La O La O O La O La O O La O La O O La O La O O La O La O O La O La O O La O La O O La O La O O La O La O O La O La O O La O La O", "substrate_atoms": 80, "positions_from_the_learned_potential_A": [[4.01, 5.14, 7.21], [-0.34, 2.44, 7.33], [-2.82, 5.35, 7.84], [-3.8, 6.9, 7.94], [1.84, 4.33, 9.24], [-5.53, 5.26, 9.43], [2.38, 2.59, 9.49], [-1.48, 7.37, 9.73], [1.56, 2.14, 11.1], [-2.99, 5.22, 11.42], [-0.22, 2.61, 11.37], [-1.24, 9.55, 11.68], [-1.03, 6.95, 12.99], [2.39, 2.6, 13.29], [-0.0, 0.0, 13.29], [1.35, 4.76, 13.6], [3.96, 4.76, 14.91], [-0.22, 2.6, 15.21], [-3.05, 5.2, 15.21], [-3.64, 6.95, 15.52], [1.8, 4.35, 16.83], [-0.0, 0.0, 17.14], [2.39, 2.6, 17.14], [-1.48, 7.36, 17.44], [1.57, 2.16, 18.75], [-3.05, 5.2, 19.06], [-0.22, 2.6, 19.06], [-1.25, 9.55, 19.36], [-1.07, 6.92, 20.65], [2.38, 2.63, 20.94], [-0.02, 0.03, 20.97], [1.36, 4.8, 21.27], [3.92, 4.86, 22.62], [-0.15, 2.6, 23.04], [-3.03, 5.16, 22.84], [-3.6, 6.89, 23.09], [1.59, 4.18, 24.49], [-0.88, 10.33, 24.88], [-3.08, 7.79, 24.59], [-1.32, 7.86, 24.91], [-1.21, 5.14, 7.21], [-0.78, 7.64, 7.33], [2.4, 5.35, 7.84], [1.42, 6.9, 7.94], [-3.39, 4.33, 9.24], [-0.31, 5.26, 9.43], [1.94, 7.8, 9.49], [-1.04, 2.17, 9.73], [1.13, 7.34, 11.1], [2.23, 5.22, 11.42], [-0.66, 7.81, 11.37], [-0.8, 4.35, 11.68], [-0.59, 1.74, 12.99], [-2.83, 2.6, 13.29], [-0.44, 5.2, 13.29], [-3.87, 4.76, 13.6], [-1.26, 4.76, 14.91], [-0.66, 7.8, 15.21], [2.17, 5.2, 15.21], [1.58, 6.95, 15.52], [-3.42, 4.35, 16.83], [-0.44, 5.2, 17.14], [-2.83, 2.6, 17.14], [-1.04, 2.16, 17.44], [1.13, 7.36, 18.75], [2.17, 5.2, 19.06], [-0.66, 7.8, 19.06], [-0.81, 4.35, 19.36], [-0.53, 1.78, 20.7], [-2.75, 2.56, 20.99], [-0.44, 5.2, 20.97], [-3.94, 4.63, 21.3], [-1.27, 4.66, 22.53], [-0.53, 8.05, 22.73], [2.13, 5.17, 22.93], [1.47, 6.87, 23.26], [-3.36, 4.34, 24.47], [-0.4, 5.57, 24.65], [-2.75, 2.61, 24.74], [-1.08, 2.1, 25.28], [1.9, 2.22, 43.19], [1.34, 4.45, 42.6], [3.42, 3.85, 41.06], [1.77, 2.07, 39.59], [1.19, 4.28, 38.93], [1.76, 2.05, 37.16], [1.18, 4.27, 36.52], [3.37, 3.8, 35.05], [1.74, 2.03, 33.57], [1.16, 4.25, 32.93], [1.73, 2.08, 31.15], [1.17, 4.33, 30.51], [2.32, 3.73, 28.38], [0.3, 3.1, 27.02], [-0.89, 5.16, 26.79], [-0.93, 4.82, 43.19], [-1.49, 7.05, 42.6], [0.59, 6.46, 41.06], [-1.06, 4.67, 39.59], [-1.64, 6.88, 38.93], [-1.07, 4.65, 37.16], [-1.65, 6.87, 36.52], [0.54, 6.4, 35.05], [-1.09, 4.63, 33.57], [-1.67, 6.85, 32.93], [-1.06, 4.58, 31.18], [-1.7, 6.7, 30.55], [0.66, 6.51, 29.13], [-3.21, 4.75, 27.07], [-3.61, 6.93, 26.15], [2.88, 6.12, 43.19], [-2.47, 3.15, 42.6], [-0.39, 2.55, 41.06], [2.74, 5.97, 39.59], [-2.61, 2.98, 38.93], [2.73, 5.95, 37.16], [-2.62, 2.97, 36.52], [-0.44, 2.5, 35.05], [2.71, 5.93, 33.57], [-2.64, 2.95, 32.93], [2.77, 5.88, 31.15], [-2.76, 2.91, 30.48], [-0.99, 2.19, 28.76], [2.48, 5.93, 27.5], [1.11, 7.55, 26.36], [0.05, 8.72, 43.19], [0.36, 0.55, 42.6], [-3.22, 5.16, 41.06], [-0.09, 8.57, 39.59], [0.22, 0.38, 38.93], [-0.1, 8.56, 37.16], [0.21, 0.37, 36.52], [-3.27, 5.1, 35.05], [-0.12, 8.53, 33.57], [0.19, 0.35, 32.93], [-0.27, 8.58, 31.09], [0.26, 0.41, 30.46], [-3.22, 5.12, 29.34], [-1.22, 7.69, 27.23], [-0.85, 9.99, 27.16]], "relaxed_positions_A": [[4.01, 5.14, 7.21], [-0.34, 2.44, 7.33], [-2.82, 5.35, 7.84], [-3.8, 6.9, 7.94], [1.84, 4.33, 9.24], [-5.53, 5.26, 9.43], [2.38, 2.59, 9.49], [-1.48, 7.37, 9.73], [1.56, 2.14, 11.1], [-2.99, 5.22, 11.42], [-0.22, 2.61, 11.37], [-1.24, 9.55, 11.68], [-1.03, 6.95, 12.99], [2.39, 2.6, 13.29], [0.0, 0.0, 13.29], [1.35, 4.76, 13.6], [3.96, 4.76, 14.91], [-0.22, 2.6, 15.21], [-3.05, 5.2, 15.21], [-3.64, 6.95, 15.52], [1.8, 4.35, 16.83], [0.0, 0.0, 17.14], [2.39, 2.6, 17.14], [-1.48, 7.36, 17.44], [1.57, 2.16, 18.75], [-3.05, 5.2, 19.06], [-0.22, 2.6, 19.06], [-1.25, 9.55, 19.36], [-1.07, 6.93, 20.65], [2.38, 2.63, 20.94], [-0.02, 0.03, 20.97], [1.37, 4.79, 21.27], [3.93, 4.86, 22.62], [-0.16, 2.6, 23.03], [-3.02, 5.16, 22.85], [-3.6, 6.9, 23.09], [1.63, 4.2, 24.52], [-0.88, 10.34, 24.89], [-3.08, 7.8, 24.59], [-1.31, 7.85, 24.91], [-1.21, 5.14, 7.21], [-0.78, 7.64, 7.33], [2.4, 5.35, 7.84], [1.42, 6.9, 7.94], [-3.39, 4.33, 9.24], [-0.31, 5.26, 9.43], [1.94, 7.8, 9.49], [-1.04, 2.17, 9.73], [1.13, 7.34, 11.1], [2.23, 5.22, 11.42], [-0.66, 7.81, 11.37], [-0.8, 4.35, 11.68], [-0.59, 1.74, 12.99], [-2.83, 2.6, 13.29], [-0.44, 5.2, 13.29], [-3.87, 4.76, 13.6], [-1.26, 4.76, 14.91], [-0.66, 7.8, 15.21], [2.17, 5.2, 15.21], [1.58, 6.95, 15.52], [-3.42, 4.35, 16.83], [-0.44, 5.2, 17.14], [-2.83, 2.6, 17.14], [-1.04, 2.16, 17.44], [1.13, 7.36, 18.75], [2.17, 5.2, 19.06], [-0.66, 7.8, 19.06], [-0.81, 4.35, 19.36], [-0.54, 1.78, 20.7], [-2.75, 2.56, 20.98], [-0.44, 5.2, 20.97], [-3.93, 4.64, 21.3], [-1.27, 4.67, 22.54], [-0.51, 8.06, 22.74], [2.13, 5.16, 22.93], [1.48, 6.87, 23.25], [-3.38, 4.33, 24.47], [-0.38, 5.57, 24.66], [-2.76, 2.61, 24.74], [-1.08, 2.12, 25.28], [1.9, 2.23, 43.21], [1.34, 4.46, 42.61], [3.42, 3.86, 41.07], [1.77, 2.07, 39.6], [1.19, 4.29, 38.94], [1.76, 2.06, 37.18], [1.18, 4.28, 36.53], [3.37, 3.81, 35.06], [1.74, 2.04, 33.59], [1.16, 4.26, 32.95], [1.72, 2.08, 31.17], [1.16, 4.33, 30.53], [2.32, 3.71, 28.4], [0.31, 3.09, 27.03], [-0.89, 5.15, 26.79], [-0.92, 4.83, 43.21], [-1.49, 7.06, 42.61], [0.59, 6.46, 41.07], [-1.06, 4.67, 39.6], [-1.64, 6.89, 38.94], [-1.07, 4.66, 37.18], [-1.65, 6.88, 36.53], [0.54, 6.41, 35.06], [-1.09, 4.64, 33.59], [-1.66, 6.86, 32.95], [-1.06, 4.61, 31.19], [-1.7, 6.71, 30.56], [0.66, 6.5, 29.15], [-3.2, 4.73, 27.06], [-3.61, 6.91, 26.14], [2.88, 6.13, 43.21], [-2.47, 3.15, 42.61], [-0.39, 2.56, 41.07], [2.74, 5.98, 39.6], [-2.61, 2.99, 38.94], [2.73, 5.96, 37.18], [-2.62, 2.97, 36.53], [-0.44, 2.51, 35.06], [2.71, 5.94, 33.59], [-2.64, 2.96, 32.95], [2.76, 5.88, 31.16], [-2.74, 2.92, 30.48], [-1.01, 2.21, 28.76], [2.47, 5.92, 27.51], [1.1, 7.53, 26.34], [0.05, 8.73, 43.21], [0.36, 0.55, 42.61], [-3.22, 5.16, 41.07], [-0.09, 8.58, 39.6], [0.22, 0.38, 38.94], [-0.1, 8.56, 37.18], [0.21, 0.37, 36.53], [-3.27, 5.11, 35.06], [-0.12, 8.54, 33.59], [0.19, 0.36, 32.95], [-0.27, 8.58, 31.1], [0.26, 0.41, 30.45], [-3.23, 5.13, 29.33], [-1.23, 7.67, 27.23], [-0.86, 10.0, 27.19]], "largest_force_eV_per_A": 0.057}, "notes_on_the_results": {"warnings": ["The joined cell has rearranged, moving an atom of O in La₂O₃ by 2.2 Å, and another search could end elsewhere."]}, "run_times": ["structure search with the learned potential PET-MAD and D3 (140 atoms): 243 s on 16 vCPUs (Intel Xeon).", "r²SCAN+rVV10 potentials and edges of a bulk crystal in our DFT code, 2 runs (5 to 8 atoms): 5 to 6 s each on 16 vCPUs (AMD EPYC).", "HSE06 band edges of a bulk crystal in our DFT code, 2 runs (5 to 8 atoms): 7 to 9 s each on 16 vCPUs (AMD EPYC, Intel Xeon).", "r²SCAN+rVV10 relaxation of a slab in our DFT code, 3 runs (60 to 140 atoms): 60 to 131 s each on 16 vCPUs (Intel Xeon).", "r²SCAN+rVV10 single point of a slab in our DFT code, 3 runs (60 to 140 atoms): 46 to 267 s each on 16 vCPUs (AMD EPYC, Intel Xeon)."]}